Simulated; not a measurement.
{"film": "amorphous In–La oxide (In:La = 5:1)", "defect": "an oxygen vacancy", "series": "Oxygen vacancies in amorphous In–La oxide (In:La = 5:1), from site to site", "method": "Plane-wave PAW DFT in our DFT code, at the one k-point (¼, ¼, ¼) and at the film's own fixed lattice. r²SCAN found the structures, with the middle of a smooth cutoff at 330 eV in the searches and then at 540 eV. HSE06, DD-PBE0 and HISS are single points at those structures, at 510 eV. DD-PBE0 has 1/ε∞ = 0.245 of exact exchange, by the film's calculated ε∞, and HISS is a double range-separated hybrid. An even number of electrons was relaxed without spin, and then tested for a lower magnetic state in r²SCAN, but in the hybrids only at saddles with a narrow gap. \"HSE06, relaxed\" is no single point, but has each structure converged again in HSE06. At each charge DFT relaxed starting structures about the site, and for a full shell that stayed there a learned potential proposed more. The lowest form at the site was taken, which needn't be the lowest in the cell. Where hops were searched, it then settled, step by step, into any lower minimum that it reaches with its electrons kept, either over less than 0.2 eV or, if that minimum is no hop away, by a way no higher than its lowest hop. Values are for the settled form unless they say otherwise. A vacancy lies at that O site of the perfect film which is left over when all O are matched to those by the least movement, so it can move while trapped electrons stay on some of the same metals. An ionised one often settles at another site, and its main level then includes that move. Annealing, which wasn't done, would let an ionised one find lower sites and the glass close up further about it, and so raise its levels. Where no other start held two electrons, some moved metals or an O by 1 to 3 Å to make room for them, and how fast such a form arises is unknown. A hop moves an O or H by over 1.5 Å to another site, or changes what an H is bonded to. It keeps any trapped electrons at every minimum and saddle on its way, and in r²SCAN has a barrier back of at least 0.15 eV. Its barrier is r²SCAN's highest saddle over the start, with no zero-point energy or correction for images. Where it has several, those within 0.1 eV of that one were tested too, and some lower ones, as where its prefactor is large. Its rate adds the waiting time over any of them that lengthens the wait by a quarter or more in some method. An untested one may still be the slowest. A rate is along that one way, and counts no time in any minimum but the start. A hop's end may fall further. A single hop may be undone, so these aren't the activation energies of diffusion. Climbing-image nudged elastic bands (NEBs) ran towards the likeliest neighbouring minima. A saddle was sought at each hump, and any that converged was relaxed down both sides, until saddles, or NEBs with no hump, joined the two ends, or a few rounds had run. The lowest hops found are given, with each sort of end in turn. Rates are from harmonic transition-state theory with quantum modes and no thermal expansion, times Skodje and Truhlar's tunnelling factor for a parabolic barrier. A prefactor is one saddle's rate divided by exp(−barrier/kT), so it includes the zero-point energy, which the barrier leaves out. Every method's rate has r²SCAN's prefactor, in which any other mode within 15 cm⁻¹ of zero counts as 15. The modes are the whole cell's, at the lower cutoff. Structures and charges are r²SCAN's. A metal counts as bonded to O and to H within 2.65 and 2.45 Å for In and 3.2 and 2.9 Å for La. A bond to O is broken or made if it passes that by 0.15 Å on both sides. Coordinates are in Å from the O, the vacant site, the H or the middle of two H.", "film's_making": "The film is modelled by 6 cubic and periodic cells of 150 atoms, with no surface and no hydrogen of their own. They're fully oxidised (In at +3, La at +3), so no cation dopes them, and they have no carriers. A learned potential cooled each from a melt, at 30 K/ps from 1,900 to 700 K, at no pressure. Its cations began mixed at random, and cells so small can't show whether they would separate. r²SCAN relaxed the cells to zero pressure, though a cube keeps a shear stress, mostly of 1 to 2 GPa, and aged them: it put a vacancy (neutral, and +2) or a proton at each O, or a hydride beside each metal atom, relaxed, undid that and relaxed again, and kept forms that were over 0.04 eV lower with no O–O or metal–metal bond. A wider search can still find lower ones. A sputtered or ALD film isn't made so, and its structure may differ.", "known_errors": "A random sample of defects was repeated, across some tens of amorphous oxides of In or Sn with various other cations. At the same structures, 55 r²SCAN barriers differed in VASP by 0.04 eV (root mean square; 5% of their mean). Against the RPA at the same structures, 227 barriers differed by 14% of their mean in r²SCAN, 8% in HSE06, 7% in DD-PBE0 and 18% in HISS (root mean squares). On average r²SCAN's were 7% lower, and HISS's 7% higher. The following tests are of the same methods in amorphous In–Ga–Zn oxides, and not in this film. At 34 sites r²SCAN's search was repeated with twice the effort and another seed. Of their 50 lowest barriers, 37 stayed within 0.05 eV. The rest moved by a median of 24%, and three several-fold, mostly as the defect began in another form. At the full cutoff and with opposite finite differences, 12 hops' r²SCAN prefactors moved by 0.08 of a decade (root mean square; 20%), but the harmonic approximation itself wasn't tested. Converged again in cells eight times as large, in r²SCAN at the lower cutoff, 61 barriers moved by 0.10 eV (root mean square; 12% of their mean), and most where the defect rearranges the film widely. Nine more had saddles whose filled level lay over r²SCAN's conduction edge or within 0.3 eV of it, and at least four of those ionised. Even with their electrons kept at the defect, the nine fell by 25% on average (17% in HSE06 at those structures), and two by over 75%. ", "lab_check": "Nothing that this method gives for defects in this film has been checked against measurements. Against six measured amorphous oxides with Sn or Mg, HSE06's gaps were on average 31% too narrow, and HISS's and DD-PBE0's 12 and 15% off (root mean squares). What follows is of the same method in oxides of In, Ga and Zn alone. We found no measured barrier or rate that is known to be this defect's, so these values are unchecked. Models of films' anneals and transistors' drift that were built on like calculations have missed their tests against measurements.", "cell": {"atoms": "In50 La10 O90", "side_Å": 12.73, "film's_density_g/cm³": 6.82}, "site": "cell 6, site 76 (In3La), an O that was chosen at random, apart from its cell's others", "charges": [{"charge": "+2", "start": {"vacant_O_site_in_the_perfect_film": {"its_metals_(and_how_many_O_each_has)": "In at 2.16 Å (6 O), In at 2.22 Å (6 O), In at 2.29 Å (6 O), La at 2.36 Å (8 O)", "Bader_charge_e": -1.33, "electron's_potential_energy_over_the_mean_at_O_eV": 0.29}}, "search": "11 relaxations at neighbouring places, 14 NEBs and 15 saddles", "hops": [{"hop": "the vacancy moves", "saddles_on_the_way": 1, "film's_change": {"furthest_move": "O by 2.64 Å", "move_over_0.5_Å": "4 O and 1 In", "bonds_broken": "6 In–O and 1 La–O", "bonds_made": "4 In–O and 2 La–O"}, "saddle": {"its_unstable_mode_moves_most": "O", "moving_O's_metals": "In at 2.07 Å (6 O), In at 2.09 Å (5 O), In at 2.13 Å (5 O)", "atoms_within_3.5_Å_of_the_moving_O_xyz": "O 0.00 0.00 0.00; In 0.02 -1.67 1.22; In -0.84 1.34 -1.37; In 2.11 0.20 -0.25; O 1.83 -0.50 1.76; O 1.30 1.40 -1.96; O -1.83 -0.61 2.20; O -1.37 -0.23 -2.68; O -2.81 1.18 -0.17; O -1.52 -2.85 0.32; In -1.59 -2.27 -1.87; O 2.89 -1.17 -1.55; La 0.99 1.43 3.02", "imaginary_wavenumber_cm⁻¹": 70}, "end": {"metals_about_the_emptied_site": "In4La"}, "end_over_the_start_eV": {"r²SCAN": -0.42, "HSE06": -0.63, "DD-PBE0": -0.62, "HISS": -0.81}, "barrier_eV": {"r²SCAN": 0.24, "HSE06": 0.17, "DD-PBE0": 0.17, "HISS": 0.11, "HSE06, relaxed": 0.17}, "barrier's_range_across_methods": {"eV": 0.12, "percent_of_their_mean": 73}, "zero-point_change_eV": 0.02, "rates": {"100 °C": {"prefactor_THz": 1.3, "log10_of_the_rate_per_second": {"r²SCAN": 8.9, "HSE06": 9.9, "DD-PBE0": 9.8, "HISS": 10.6, "HSE06, relaxed": 9.8}, "range_in_decades": 1.7}, "250 °C": {"prefactor_THz": 1.5, "log10_of_the_rate_per_second": {"r²SCAN": 9.9, "HSE06": 10.6, "DD-PBE0": 10.5, "HISS": 11.1, "HSE06, relaxed": 10.5}, "range_in_decades": 1.2}, "400 °C": {"prefactor_THz": 1.5, "log10_of_the_rate_per_second": {"r²SCAN": 10.4, "HSE06": 10.9, "DD-PBE0": 10.9, "HSE06, relaxed": 10.9}, "range_in_decades": 0.5}}, "notes": ["At the end, relaxing in HSE06 led to another structure, with a move of 0.8 Å, so that has no value.", "No rate is given where the highest saddle counted, with its zero-point energy, is under 2kT, or where it would pass kT/h, as the theory then fails."]}, {"hop": "the vacancy moves", "saddles_on_the_way": 2, "film's_change": {"furthest_move": "O by 2.67 Å", "move_over_0.5_Å": "4 O and 2 In", "bonds_broken": "3 In–O", "bonds_made": "3 In–O"}, "saddle": {"its_unstable_mode_moves_most": "O", "moving_O's_metals": "In at 2.10 Å (6 O), In at 2.16 Å (6 O), La at 2.23 Å (7 O)", "atoms_within_3.5_Å_of_the_moving_O_xyz": "O 0.00 0.00 0.00; In 0.00 1.63 -1.31; In -1.95 -0.93 -0.16; La 1.25 -1.55 1.01; O -2.09 1.19 -0.88; O -1.46 -1.07 1.97; In -1.22 0.91 2.47; O 2.13 1.43 -1.66; O -0.65 0.34 -3.00; O 3.03 -0.04 0.76", "imaginary_wavenumber_cm⁻¹": 110}, "end": {"metals_about_the_emptied_site": "In3La"}, "end_over_the_start_eV": {"r²SCAN": -0.19, "HSE06": -0.4, "DD-PBE0": -0.39, "HISS": -0.62, "HSE06, relaxed": -0.38}, "barrier_eV": {"r²SCAN": 0.48, "HSE06": 0.27, "DD-PBE0": 0.28, "HISS": 0.15, "HSE06, relaxed": 0.25}, "barrier's_range_across_methods": {"eV": 0.33, "percent_of_their_mean": 114}, "zero-point_change_eV": 0.06, "rates": {"100 °C": {"prefactor_THz": 0.12, "log10_of_the_rate_per_second": {"r²SCAN": 4.6, "HSE06": 7.4, "DD-PBE0": 7.3, "HISS": 9.0, "HSE06, relaxed": 7.7}, "range_in_decades": 4.4}, "250 °C": {"prefactor_THz": 0.15, "log10_of_the_rate_per_second": {"r²SCAN": 6.6, "HSE06": 8.6, "DD-PBE0": 8.5, "HISS": 9.7, "HSE06, relaxed": 8.8}, "range_in_decades": 3.1}, "400 °C": {"prefactor_THz": 0.17, "log10_of_the_rate_per_second": {"r²SCAN": 7.7, "HSE06": 9.2, "DD-PBE0": 9.1, "HISS": 10.1, "HSE06, relaxed": 9.4}, "range_in_decades": 2.4}}}, {"hop": "the vacancy moves", "saddles_on_the_way": 1, "film's_change": {"furthest_move": "O by 2.09 Å", "move_over_0.5_Å": "1 O", "bonds_broken": "1 In–O and 1 La–O", "bonds_made": "1 In–O and 1 La–O"}, "saddle": {"its_unstable_mode_moves_most": "O", "moving_O's_metals": "In at 2.04 Å (5 O), In at 2.29 Å (6 O), In at 2.53 Å (6 O), La at 3.07 Å (8 O)", "atoms_within_3.5_Å_of_the_moving_O_xyz": "O 0.00 0.00 0.00; In 0.16 -1.40 -1.47; In 0.56 1.91 1.13; O -1.51 1.32 1.53; In -1.53 -0.85 1.83; O -2.29 -1.70 0.00; In 0.29 1.89 -2.24; La -2.91 0.74 -0.64; O 2.67 1.52 0.56; O 2.25 -1.34 -1.93; O 0.74 3.21 -0.59; O -1.73 2.31 -1.70; O 1.15 1.24 3.03; O -0.40 0.23 -3.44; O 0.86 -3.30 -0.64", "imaginary_wavenumber_cm⁻¹": 144}, "end": {"metals_about_the_emptied_site": "In3La"}, "end_over_the_start_eV": {"r²SCAN": -0.12, "HSE06": -0.1, "DD-PBE0": -0.1, "HISS": -0.06, "HSE06, relaxed": -0.09}, "barrier_eV": {"r²SCAN": 0.55, "HSE06": 0.61, "DD-PBE0": 0.61, "HISS": 0.67, "HSE06, relaxed": 0.59}, "barrier's_range_across_methods": {"eV": 0.12, "percent_of_their_mean": 19}, "zero-point_change_eV": -0.01, "rates": {"100 °C": {"prefactor_THz": 5.1, "log10_of_the_rate_per_second": {"r²SCAN": 5.2, "HSE06": 4.5, "DD-PBE0": 4.5, "HISS": 3.6, "HSE06, relaxed": 4.7}, "range_in_decades": 1.6}, "250 °C": {"prefactor_THz": 4.9, "log10_of_the_rate_per_second": {"r²SCAN": 7.4, "HSE06": 6.8, "DD-PBE0": 6.8, "HISS": 6.2, "HSE06, relaxed": 7.0}, "range_in_decades": 1.1}, "400 °C": {"prefactor_THz": 4.9, "log10_of_the_rate_per_second": {"r²SCAN": 8.5, "HSE06": 8.1, "DD-PBE0": 8.1, "HISS": 7.7, "HSE06, relaxed": 8.3}, "range_in_decades": 0.9}}}]}, {"charge": "0", "start": {"vacant_O_site_in_the_perfect_film": {"its_metals_(and_how_many_O_each_has)": "In at 2.16 Å (6 O), In at 2.22 Å (6 O), In at 2.29 Å (6 O), La at 2.36 Å (8 O)", "Bader_charge_e": -1.33, "electron's_potential_energy_over_the_mean_at_O_eV": 0.29}, "trapped_electrons": {"of_the_highest_filled_level": "In with 3 O has 25% (and gains 0.74 e), In with 5 O has 13% (and gains 0.39 e)", "closest_of_those_metals": "In–In at 2.73 Å, against 3.14 in the perfect film"}}, "search": "12 relaxations at neighbouring places, 16 NEBs and 26 saddles", "ionising": "It can give electrons to the conduction band. In r²SCAN the lowest such way found has its top 0.22 eV over the start. That is only an upper bound, and has no rate, since the band lies well over its true edge at this k-point.", "hops": "None with a converged saddle and its electrons trapped all the way was found within about 3.5 eV, which doesn't show that there is none.", "notes": ["The search went on past any minimum in which its electrons stayed on the same two metals, or in the same lone pair of a Sn, Sb or Ge, and counted that as its own site."]}], "note_on_the_runs": "A run of rough relaxations has up to four, with the time of all and the steps of the longest.", "run_times": ["rough r²SCAN relaxations of a search, in our DFT code, 6 runs (149 atoms): 329 to 544 s each on 4 vCPUs (AMD EPYC).", "rough r²SCAN bands, with their saddles and descents, in our DFT code, 30 runs (149 atoms): 198 to 4,481 s each on 4 vCPUs (AMD EPYC, Intel Xeon).", "r²SCAN saddle search and single point, in our DFT code, 4 runs (149 atoms): 265 to 472 s each on 8 vCPUs (Intel Xeon).", "single points in HSE06, DD-PBE0, HISS, with the search for lower states, in our DFT code, 6 runs (149 atoms): 579 to 1,092 s each on 16 vCPUs (AMD EPYC, Intel Xeon).", "HSE06 saddle search and single point, in our DFT code, 3 runs (149 atoms): 942 to 1,519 s each on 16 vCPUs (AMD EPYC, Intel Xeon).", "r²SCAN relaxation and single point, in our DFT code, 3 runs (149 atoms): 149 to 362 s each on 8 vCPUs (AMD EPYC, Intel Xeon).", "HSE06 relaxation and single point, in our DFT code, 3 runs (149 atoms): 493 to 580 s each on 16 vCPUs (AMD EPYC, Intel Xeon).", "the whole cell's rough r²SCAN force constants, by finite differences, in our DFT code, 4 runs (149 atoms): 138 to 160 s each on one H100."]}